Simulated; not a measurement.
{"material": "amorphous La₅₁Si₄₁Ti₈ oxynitride with 27% N", "family": "silicate, aluminate and oxynitride glasses", "design": {"Al": 0, "Mg": 0, "Sr": 0, "La": 51, "Y": 0, "Sc": 0, "Ta": 0, "Ti": 8, "nitrogen": 27}, "nominal_atomic_percent": {"La": 20.1, "Si": 16.16, "Ti": 3.15, "O": 44.23, "N": 16.36}, "method": "One small cell of this glass, which a learned potential quenched from the melt. r²SCAN in the DFT code relaxed the atoms without spin, in a cell whose volume the potential had set, and HSE06 was run on the result. A gap lies between a cell's highest filled and lowest empty levels at Γ, so tail and defect states count. The formation energy is from the elements' crystals and O₂ and N₂ molecules, with no correction. The quench is many orders of magnitude faster than any real melt's, and the glass has no hydrogen or pores, so a deposited film may be denser or lighter. This composition may crystallise, unmix or lose nitrogen when it is really melted.", "check_against_measurements": "None of these values has been checked against measurements.", "atoms_in_the_cell": {"La": 15, "N": 13, "O": 35, "Si": 13, "Ti": 3}, "shows_crystalline_order": false, "formation_energy_ev_per_atom": -2.839, "r2scan_gap_ev": 2.988, "hse06_gap_ev": 3.97, "relaxation": {"converged": true, "steps": 17, "energy_change_ev": -0.331, "largest_force_left_ev_per_angstrom": 0.054}, "structure_from_the_learned_potential": {"cubic_cell_side_angstrom": 10.488, "positions_angstrom": {"La": [[7.03, 10.38, 2.019], [0.184, 1.132, 1.204], [2.669, 4.422, 5.861], [3.657, 2.27, 1.536], [4.76, 7.688, 4.009], [5.723, 7.805, 7.608], [8.834, 0.391, 8.814], [2.35, 0.415, 6.959], [7.339, 4.214, 2.623], [2.893, 5.614, 10.302], [3.954, 9.1, 0.557], [9.598, 7.16, 1.145], [9.547, 2.297, 5.664], [9.372, 6.163, 5.294], [7.349, 4.093, 8.572]], "N": [[9.063, 5.545, 7.793], [2.636, 2.186, 9.335], [7.66, 7.499, 9.52], [2.742, 9.3, 5.066], [3.442, 1.637, 4.318], [5.05, 3.83, 4.978], [10.438, 7.169, 9.108], [10.274, 8.454, 4.913], [6.599, 10.376, 7.73], [1.041, 6.116, 6.629], [8.623, 8.277, 7.084], [1.109, 5.739, 1.727], [1.057, 4.586, 9.075]], "O": [[0.349, 9.727, 9.814], [0.429, 4.089, 4.547], [2.297, 7.87, 9.989], [7.079, 5.51, 0.676], [2.558, 0.298, 1.577], [6.37, 5.462, 6.919], [5.218, 2.082, 8.413], [3.807, 4.318, 7.965], [6.499, 6.044, 4.31], [6.037, 1.245, 5.333], [9.196, 5.661, 2.894], [9.298, 9.245, 2.433], [4.559, 9.745, 2.853], [3.46, 7.055, 1.934], [8.216, 10.396, 5.414], [4.605, 3.754, 10.382], [5.787, 2.181, 2.891], [5.611, 0.333, 10.4], [1.542, 3.031, 1.959], [1.142, 2.634, 7.094], [10.317, 0.088, 6.741], [0.75, 0.209, 3.576], [5.969, 9.031, 5.504], [7.815, 4.048, 5.152], [9.331, 2.995, 2.401], [2.343, 6.503, 4.219], [1.149, 8.25, 2.562], [8.423, 0.726, 0.562], [10.445, 2.099, 9.509], [8.403, 2.421, 7.585], [5.059, 6.991, 9.906], [4.076, 10.013, 8.457], [3.805, 7.049, 6.335], [1.663, 8.74, 7.61], [6.431, 8.077, 1.41]], "Si": [[6.532, 6.983, 0.177], [0.103, 9.205, 3.452], [8.84, 7.198, 8.364], [0.288, 5.71, 8.112], [5.392, 0.458, 8.762], [6.34, 4.815, 5.417], [1.167, 2.919, 8.779], [5.058, 2.22, 4.43], [6.656, 10.405, 6.037], [4.014, 3.078, 8.972], [1.061, 8.46, 9.113], [9.422, 9.354, 6.069], [1.998, 6.816, 2.65]], "Ti": [[2.11, 7.679, 5.998], [2.868, 10.474, 3.612], [0.27, 4.208, 2.707]]}}, "structure_relaxed_by_dft": {"cubic_cell_side_angstrom": 10.488, "positions_angstrom": {"La": [[7.062, 10.403, 1.966], [0.247, 1.15, 1.192], [2.655, 4.516, 6.162], [3.696, 2.26, 1.649], [4.703, 7.683, 4.08], [5.657, 7.829, 7.685], [8.92, 0.398, 8.763], [2.416, 0.37, 7.002], [7.441, 4.08, 2.376], [2.889, 5.58, 10.38], [3.879, 9.109, 0.627], [9.557, 7.092, 1.179], [9.76, 2.154, 5.415], [9.314, 6.163, 5.353], [7.097, 3.917, 7.702]], "N": [[8.931, 5.546, 7.857], [2.733, 2.27, 9.34], [7.613, 7.696, 9.532], [2.68, 9.296, 5.113], [3.439, 1.575, 4.415], [4.984, 3.754, 5.288], [10.387, 7.124, 9.165], [10.215, 8.426, 4.852], [6.638, 10.347, 7.822], [0.875, 6.169, 6.628], [8.699, 8.286, 7.109], [1.105, 5.757, 1.731], [1.185, 4.581, 8.876]], "O": [[0.383, 9.705, 9.813], [0.567, 4.09, 4.571], [2.323, 7.817, 9.929], [7.281, 5.753, 0.799], [2.526, 0.315, 1.624], [6.395, 5.919, 6.314], [5.341, 2.078, 8.548], [4.165, 4.4, 8.146], [6.125, 5.699, 3.668], [5.977, 1.216, 5.503], [9.236, 5.517, 2.899], [9.276, 9.292, 2.378], [4.484, 9.735, 2.943], [3.432, 7.098, 1.989], [8.196, 10.364, 5.428], [4.677, 3.707, 0.098], [5.788, 2.222, 3.063], [5.575, 0.335, 0.014], [1.58, 3.082, 1.905], [1.255, 2.551, 7.062], [10.368, 0.08, 6.648], [0.671, 0.244, 3.599], [5.951, 9.012, 5.593], [7.71, 4.087, 5.057], [9.479, 2.843, 2.636], [2.278, 6.561, 4.232], [1.124, 8.302, 2.531], [8.406, 0.857, 0.525], [0.031, 2.098, 9.464], [8.514, 2.316, 7.289], [5.072, 6.969, 9.989], [4.127, 9.997, 8.534], [3.654, 6.98, 6.39], [1.594, 8.703, 7.609], [6.358, 8.2, 1.436]], "Si": [[6.55, 7.1, 0.219], [0.057, 9.229, 3.425], [8.778, 7.231, 8.414], [0.177, 5.69, 8.13], [5.442, 0.439, 8.86], [6.22, 4.869, 5.062], [1.248, 2.89, 8.739], [5.037, 2.204, 4.582], [6.666, 10.376, 6.12], [4.165, 3.112, 9.122], [1.041, 8.402, 9.129], [9.435, 9.333, 6.044], [1.957, 6.856, 2.663]], "Ti": [[2.0, 7.686, 5.993], [2.858, 10.47, 3.671], [0.331, 4.201, 2.778]]}}, "run_times": ["a learned potential's quench at 7 K/ps in LAMMPS, 4 melts to a run, 4 runs (398 to 401 atoms): 3,267 to 4,232 s each on 4 vCPUs (AMD EPYC).", "a learned potential's quench of 6 small cells in LAMMPS (81 atoms): 221 s on 4 vCPUs (AMD EPYC).", "r²SCAN relaxation, 6 runs (79 to 81 atoms): 62 to 182 s each on 16 vCPUs (Intel Xeon).", "r²SCAN single point, 6 runs (79 to 81 atoms): 11 to 21 s each on 16 vCPUs (Intel Xeon).", "HSE06 single point, 6 runs (79 to 81 atoms): 24 to 40 s each on 16 vCPUs (AMD EPYC, Intel Xeon)."]}